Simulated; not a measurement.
{"series": "The (001) films of W2N (fcc metal with ordered N in half of its octahedral holes) with both faces ending in W that, as cut, lies 0.14 Å above the next layer, of N", "what_changes": "the thickness", "about": "These values are gathered from the members' own records, and the series may have further members that aren't given here. A pair of members is compared in the methods that have both. The methods disagree on it if two put it in opposite orders, each by more than any stated margin, and it's otherwise too close to tell if one is within that margin. Signs are counted likewise. A percentage is null where the mean size is within the margin. Agreement between methods doesn't show that they're right.", "quantities": [{"quantity": "the ballistic conductance per area along [010], in 1/(fΩ m²)", "methods_and_checks": ["Plane-wave DFT in VASP, for perfect, free-standing cuts through the crystal, relaxed in r²SCAN in their shortest repeat, and scaled to each other method's lattice. PBEsol+SOC has spin–orbit coupling. Sizes are nominal. The ballistic conductance counts the open channels at 300 K, and isn't a resistivity. It hasn't been checked against measurements."], "members": [{"member": "0.39 nm, of W4N2", "r²SCAN": 0.816, "PBEsol": 0.911, "RPBE": 0.855, "PBEsol+SOC": 0.849}, {"member": "0.79 nm, of W8N4", "r²SCAN": 0.781, "PBEsol": 0.788, "RPBE": 0.771, "PBEsol+SOC": 0.741}, {"member": "1.18 nm, of W12N6", "r²SCAN": 0.79, "PBEsol": 0.813, "RPBE": 0.786, "PBEsol+SOC": 0.746}], "agreement": {"margin": 0.03, "all methods": {"on_each_member's_sign": {"agree": 3, "disagree": 0}, "on_each_pair's_order": {"agree": 1, "disagree": 0, "too_close_to_tell": 2}}, "PBEsol against r²SCAN": {"on_each_member's_sign": {"agree": 3, "disagree": 0}, "on_each_pair's_order": {"agree": 1, "disagree": 0, "too_close_to_tell": 2}, "mean_difference": 0.0417, "mean_absolute_difference_as_percent_of_the_mean_size": 5.2, "mean_absolute_difference_in_changes_between_members_as_percent_of_their_mean_size": null}, "RPBE against r²SCAN": {"on_each_member's_sign": {"agree": 3, "disagree": 0}, "on_each_pair's_order": {"agree": 1, "disagree": 0, "too_close_to_tell": 2}, "mean_difference": 0.00833, "mean_absolute_difference_as_percent_of_the_mean_size": 2.2, "mean_absolute_difference_in_changes_between_members_as_percent_of_their_mean_size": null}, "PBEsol+SOC against r²SCAN": {"on_each_member's_sign": {"agree": 3, "disagree": 0}, "on_each_pair's_order": {"agree": 1, "disagree": 0, "too_close_to_tell": 2}, "mean_difference": -0.017, "mean_absolute_difference_as_percent_of_the_mean_size": 4.9, "mean_absolute_difference_in_changes_between_members_as_percent_of_their_mean_size": null}}}, {"quantity": "the ballistic conductance per area along [100], in 1/(fΩ m²)", "methods_and_checks": ["Plane-wave DFT in VASP, for perfect, free-standing cuts through the crystal, relaxed in r²SCAN in their shortest repeat, and scaled to each other method's lattice. PBEsol+SOC has spin–orbit coupling. Sizes are nominal. The ballistic conductance counts the open channels at 300 K, and isn't a resistivity. It hasn't been checked against measurements."], "members": [{"member": "0.39 nm, of W4N2", "r²SCAN": 0.39, "PBEsol": 0.43, "RPBE": 0.406, "PBEsol+SOC": 0.348}, {"member": "0.79 nm, of W8N4", "r²SCAN": 0.465, "PBEsol": 0.49, "RPBE": 0.471, "PBEsol+SOC": 0.41}, {"member": "1.18 nm, of W12N6", "r²SCAN": 0.574, "PBEsol": 0.588, "RPBE": 0.565, "PBEsol+SOC": 0.526}], "agreement": {"margin": 0.03, "all methods": {"on_each_member's_sign": {"agree": 3, "disagree": 0}, "on_each_pair's_order": {"agree": 3, "disagree": 0}}, "PBEsol against r²SCAN": {"on_each_member's_sign": {"agree": 3, "disagree": 0}, "on_each_pair's_order": {"agree": 3, "disagree": 0}, "mean_difference": 0.0263, "mean_absolute_difference_as_percent_of_the_mean_size": 5.5, "mean_absolute_difference_in_changes_between_members_as_percent_of_their_mean_size": 14.1}, "RPBE against r²SCAN": {"on_each_member's_sign": {"agree": 3, "disagree": 0}, "on_each_pair's_order": {"agree": 3, "disagree": 0}, "mean_difference": 0.00433, "mean_absolute_difference_as_percent_of_the_mean_size": 2.2, "mean_absolute_difference_in_changes_between_members_as_percent_of_their_mean_size": 13.6}, "PBEsol+SOC against r²SCAN": {"on_each_member's_sign": {"agree": 3, "disagree": 0}, "on_each_pair's_order": {"agree": 3, "disagree": 0}, "mean_difference": -0.0483, "mean_absolute_difference_as_percent_of_the_mean_size": 10.1, "mean_absolute_difference_in_changes_between_members_as_percent_of_their_mean_size": 7.1}}}, {"quantity": "the excess energy over the bulk and any surplus element, for the nominal surface, as a mean of both faces, in J/m²", "methods_and_checks": ["Plane-wave DFT in VASP, for perfect, free-standing cuts through the crystal, relaxed in r²SCAN in their shortest repeat, and scaled to each other method's lattice. PBEsol+SOC has spin–orbit coupling. Sizes are nominal. The ballistic conductance counts the open channels at 300 K, and isn't a resistivity. It hasn't been checked against measurements."], "members": [{"member": "0.39 nm, of W4N2", "r²SCAN": 1.92, "PBEsol": 2.05, "RPBE": 1.54}, {"member": "0.79 nm, of W8N4", "r²SCAN": 2.13, "PBEsol": 2.23, "RPBE": 1.71}, {"member": "1.18 nm, of W12N6", "r²SCAN": 2.24, "PBEsol": 2.32, "RPBE": 1.81}], "agreement": {"margin": 0.03, "all methods": {"on_each_member's_sign": {"agree": 3, "disagree": 0}, "on_each_pair's_order": {"agree": 3, "disagree": 0}}, "PBEsol against r²SCAN": {"on_each_member's_sign": {"agree": 3, "disagree": 0}, "on_each_pair's_order": {"agree": 3, "disagree": 0}, "mean_difference": 0.103, "mean_absolute_difference_as_percent_of_the_mean_size": 4.9, "mean_absolute_difference_in_changes_between_members_as_percent_of_their_mean_size": 15.6}, "RPBE against r²SCAN": {"on_each_member's_sign": {"agree": 3, "disagree": 0}, "on_each_pair's_order": {"agree": 3, "disagree": 0}, "mean_difference": -0.41, "mean_absolute_difference_as_percent_of_the_mean_size": 19.6, "mean_absolute_difference_in_changes_between_members_as_percent_of_their_mean_size": 15.6}}}]}